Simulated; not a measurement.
{"series": "Ordered monolayers: R–OH → RO* + ½ H₂; bare Cu(111); 5.21 molecules per nm²", "what_changes": "the tail", "about": "These values are gathered from the members' own records, and the series may have further members that aren't given here. A pair of members is compared in the methods that have both. The methods disagree on it if two put it in opposite orders, each by more than any stated margin, and it's otherwise too close to tell if one is within that margin. Signs are counted likewise. A percentage is null where the mean size is within the margin. Agreement between methods doesn't show that they're right.", "quantities": [{"quantity": "the energy of the equation, per molecule, in eV", "methods_and_checks": ["Plane-wave PAW DFT in VASP 6.6.1, at 0 K with no vibrations. rev-vdW-DF2 relaxed the structures, and r²SCAN+rVV10, optB88-vdW and BEEF-vdW are single points on those. These calculations missed our marks against measured monolayers, as their changes of work function are off by 69 to 87%, mostly too negative, and their energies are unchecked. A second, harder search of 55 random layers found a packing over 0.1 eV lower for 3 of them, by up to 0.3 eV (16%). It moved their changes of work function, which depend strongly on the packing, by about 0.14 eV (12%) on average, and by up to 1.6 eV."], "members": [{"member": "R = butyl", "rev-vdW-DF2": -0.42, "r²SCAN+rVV10": -0.61, "optB88-vdW": -0.6, "BEEF-vdW": -0.07}, {"member": "R = phenyl", "note": "This layer is overcrowded: in rev-vdW-DF2 that of 4.55 per nm², at -0.55 eV a molecule, is lower even per area.", "rev-vdW-DF2": -0.38, "r²SCAN+rVV10": -0.6, "optB88-vdW": -0.57, "BEEF-vdW": 0.07}, {"member": "R = octyl", "rev-vdW-DF2": -0.74, "r²SCAN+rVV10": -0.94, "optB88-vdW": -1.07, "BEEF-vdW": -0.33}, {"member": "R = dodecyl", "rev-vdW-DF2": -1.06, "r²SCAN+rVV10": -1.27, "optB88-vdW": -1.53, "BEEF-vdW": -0.56}, {"member": "R = octadecyl", "rev-vdW-DF2": -1.54, "r²SCAN+rVV10": -1.79, "optB88-vdW": -2.23, "BEEF-vdW": -0.74}], "agreement": {"margin": 0.1, "all methods": {"on_each_member's_sign": {"agree": 3, "disagree": 0, "too_close_to_tell": 2}, "on_each_pair's_order": {"agree": 9, "disagree": 0, "too_close_to_tell": 1}}, "r²SCAN+rVV10 against rev-vdW-DF2": {"on_each_member's_sign": {"agree": 5, "disagree": 0}, "on_each_pair's_order": {"agree": 9, "disagree": 0, "too_close_to_tell": 1}, "mean_difference": -0.214, "mean_absolute_difference_as_percent_of_the_mean_size": 25.8, "mean_absolute_difference_in_changes_between_members_as_percent_of_their_mean_size": 4.7}, "optB88-vdW against rev-vdW-DF2": {"on_each_member's_sign": {"agree": 5, "disagree": 0}, "on_each_pair's_order": {"agree": 9, "disagree": 0, "too_close_to_tell": 1}, "mean_difference": -0.372, "mean_absolute_difference_as_percent_of_the_mean_size": 44.9, "mean_absolute_difference_in_changes_between_members_as_percent_of_their_mean_size": 43.9}, "BEEF-vdW against rev-vdW-DF2": {"on_each_member's_sign": {"agree": 3, "disagree": 0, "too_close_to_tell": 2}, "on_each_pair's_order": {"agree": 9, "disagree": 0, "too_close_to_tell": 1}, "mean_difference": 0.502, "mean_absolute_difference_as_percent_of_the_mean_size": 60.6, "mean_absolute_difference_in_changes_between_members_as_percent_of_their_mean_size": 33.4}}}, {"quantity": "the change of work function, in eV", "methods_and_checks": ["Plane-wave PAW DFT in VASP 6.6.1, at 0 K with no vibrations. rev-vdW-DF2 relaxed the structures, and r²SCAN+rVV10, optB88-vdW and BEEF-vdW are single points on those. These calculations missed our marks against measured monolayers, as their changes of work function are off by 69 to 87%, mostly too negative, and their energies are unchecked. A second, harder search of 55 random layers found a packing over 0.1 eV lower for 3 of them, by up to 0.3 eV (16%). It moved their changes of work function, which depend strongly on the packing, by about 0.14 eV (12%) on average, and by up to 1.6 eV."], "members": [{"member": "R = butyl", "rev-vdW-DF2": -1.6, "r²SCAN+rVV10": -1.63, "optB88-vdW": -1.52, "BEEF-vdW": -1.44}, {"member": "R = phenyl", "note": "This layer is overcrowded: in rev-vdW-DF2 that of 4.55 per nm², at -0.55 eV a molecule, is lower even per area.", "rev-vdW-DF2": -1.02, "r²SCAN+rVV10": -0.97, "optB88-vdW": -0.9, "BEEF-vdW": -0.82}, {"member": "R = octyl", "rev-vdW-DF2": -1.51, "r²SCAN+rVV10": -1.54, "optB88-vdW": -1.44, "BEEF-vdW": -1.34}, {"member": "R = dodecyl", "rev-vdW-DF2": -1.58, "r²SCAN+rVV10": -1.61, "optB88-vdW": -1.5, "BEEF-vdW": -1.42}, {"member": "R = octadecyl", "rev-vdW-DF2": -1.47, "r²SCAN+rVV10": -1.51, "optB88-vdW": -1.46, "BEEF-vdW": -1.31}], "agreement": {"margin": 0.3, "all methods": {"on_each_member's_sign": {"agree": 5, "disagree": 0}, "on_each_pair's_order": {"agree": 4, "disagree": 0, "too_close_to_tell": 6}}, "r²SCAN+rVV10 against rev-vdW-DF2": {"on_each_member's_sign": {"agree": 5, "disagree": 0}, "on_each_pair's_order": {"agree": 4, "disagree": 0, "too_close_to_tell": 6}, "mean_difference": -0.016, "mean_absolute_difference_as_percent_of_the_mean_size": 2.5, "mean_absolute_difference_in_changes_between_members_as_percent_of_their_mean_size": null}, "optB88-vdW against rev-vdW-DF2": {"on_each_member's_sign": {"agree": 5, "disagree": 0}, "on_each_pair's_order": {"agree": 4, "disagree": 0, "too_close_to_tell": 6}, "mean_difference": 0.072, "mean_absolute_difference_as_percent_of_the_mean_size": 5.0, "mean_absolute_difference_in_changes_between_members_as_percent_of_their_mean_size": null}, "BEEF-vdW against rev-vdW-DF2": {"on_each_member's_sign": {"agree": 5, "disagree": 0}, "on_each_pair's_order": {"agree": 4, "disagree": 0, "too_close_to_tell": 6}, "mean_difference": 0.17, "mean_absolute_difference_as_percent_of_the_mean_size": 11.8, "mean_absolute_difference_in_changes_between_members_as_percent_of_their_mean_size": null}}}]}